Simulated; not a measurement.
{"formula": "Hf2Ti3Ir", "space_group": "P6_3/mmc", "property": "magnetic ground state among collinear orders", "method": {"name": "r²SCAN", "program": "dft", "known_error": "On metals with no moment on V to Ni or in an f shell in our tests, it told rightly whether a magnet has a net moment or is an antiferromagnet in 4 of 7, gave moments to 7 of 18 that have no magnetic order, and made weak magnets' moments several times too large. Its competing phases and elements may have used any of our builds. Put on one zero, their energies agreed within 0.13 meV per atom in nine of ten, but about one magnetic run in fifty ended in another state."}, "notes": ["The moments are spins alone, and a site's is that within a sphere whose radius is about 0.4 of its atom's shortest bond.", "The values with spin–orbit coupling rest on a further run, with no atom moved and the spins started along c. All the others leave it out."], "caution": "Some of these results are doubtful; see the notes after them.", "values": {"magnetic_order": "ferromagnetic", "kind_of_order_is_decided_in_this_method": false, "net_moment_μB_per_formula_unit": 0.91, "magnetisation_T": 0.098, "site_moments_μB": {"Hf": 0.05, "Ti": 0.17, "Ir": -0.06}, "spin_polarisation_at_fermi_level_percent": -18, "with_spin_orbit": {"net_spin_moment_μB_per_formula_unit": 0.0}, "without_it_on_the_same_k_points": {"net_spin_moment_μB_per_formula_unit": 0.74}, "list_of_orders": [{"order": "parallel spins", "energy_meV_per_magnetic_atom": 0}, {"order": "no moments", "energy_meV_per_magnetic_atom": 3.7}]}, "structure": {"cell": {"a": 5.51, "c": 8.222}, "sites": [["Hf", "4f", "1/3", "2/3", 0.0643], ["Ti", "6h", 0.831, 0.662, 0.25], ["Ir", "2a", 0, 0, 0]], "relaxed_in": "r²SCAN", "starting_structure": "a guess, made by putting other elements into another crystal's structure, and relaxing or resizing it with learned potentials"}, "ground_state": {"method": "r²SCAN", "program": "dft", "energy_above_hull_meV_per_atom": 0}, "notes_on_the_results": {"notes": ["By their coarse meshes of k-points, the list's energies can be several meV off.", "The polarisation is averaged over about 0.1 eV, and is negative since it favours the minority spin.", "The magnetic order is undecided, since the lowest states are too close to rank with confidence. One of them has no moments, and the values are for another. DFT often gives a metal weak moments that the real one lacks, so this one's may not be real.", "No state is clearly lower than this one, of those found from 12 collinear starts. The list's distances and energies, per Ti, are from rougher runs with fewer k-points, on the structure relaxed from parallel spins. With the two compared states relaxed and with the full k-points, the best other state lies 1.9 meV per Ti higher. One rougher run, whose opposed spins are slight within the atomic spheres, ended 2.4 meV per Ti above parallel spins, and isn't counted among the other states.", "Its states at the Fermi level have no value with spin–orbit coupling, since the ground state and the further runs with it and without it don't all have the same net moment, which may or may not be the coupling's doing.", "The moments vanish in a run with spin–orbit coupling, so the magnetic order that is given may exist only without it."]}}